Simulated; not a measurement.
{"series": "Single impacts of Ar on bare Si(111), with adatoms and rest atoms (2×2), along the normal, aimed at a point 0.1 Å from the highest Si atom", "what_changes": "the impact's energy", "about": "These values are gathered from the members' own records, and the series may have further members that aren't given here. A pair of members is compared in the methods that have both. The methods disagree on it if two put it in opposite orders, each by more than any stated margin, and it's otherwise too close to tell if one is within that margin. Signs are counted likewise. A percentage is null where the mean size is within the margin. Agreement between methods doesn't show that they're right.", "quantities": [{"quantity": "the share of its energy that the projectile takes away, in %", "methods_and_checks": ["Each value is from one trajectory of a neutral atom into a slab at rest, by Born–Oppenheimer dynamics in VASP in the functional that is named. It hasn't been checked against measurements. The periodic cells are small, which can change what leaves and the damage. Such cells were tested against much larger ones with Ar, on a learned potential. Where either cell lost an atom off its top, both lost as many in about 70%. The counts of broken bonds differed by 28% of their mean. Bonds are judged by distance."], "members": [{"member": "25 eV", "note": "In r²SCAN: The Ar is reflected, and keeps 1.11 eV (4.4% of its energy). Knocked out through the back: Si. The impact reaches the slab's back, so the slab wasn't relaxed. Its own record lists a doubt.", "r²SCAN": 4.4}, {"member": "50 eV", "note": "In r²SCAN: The Ar is reflected, and keeps 1.15 eV (2.3% of its energy). Knocked out through the back: Si. The impact reaches the slab's back, so the slab wasn't relaxed. Its own record lists a doubt.", "r²SCAN": 2.3}]}, {"quantity": "the projectile's greatest depth beneath the host's highest atom, in Å", "methods_and_checks": ["Each value is from one trajectory of a neutral atom into a slab at rest, by Born–Oppenheimer dynamics in VASP in the functional that is named. It hasn't been checked against measurements."], "members": [{"member": "25 eV", "note": "Its own record lists a doubt.", "r²SCAN": -0.92}, {"member": "50 eV", "note": "Its own record lists a doubt.", "r²SCAN": -0.64}]}, {"quantity": "the greatest kinetic energy of any of the slab's atoms, in eV", "methods_and_checks": ["Each value is from one trajectory of a neutral atom into a slab at rest, by Born–Oppenheimer dynamics in VASP in the functional that is named. It hasn't been checked against measurements."], "members": [{"member": "25 eV", "note": "Its own record lists a doubt.", "r²SCAN": 17.34}, {"member": "50 eV", "note": "Its own record lists a doubt.", "r²SCAN": 38.93}]}, {"quantity": "the potential energy at the step with the greatest force on the projectile, in eV", "methods_and_checks": ["Single points in VASP on structures from one r²SCAN trajectory for each member, counted from the slab at rest and the projectile far away. All the methods share those structures, and what an impact leaves is partly chance, so their agreement doesn't make a jump between members a trend. No such energy has been checked against a measurement."], "members": [{"member": "25 eV", "note": "Its own record lists a doubt.", "r²SCAN": 10.92, "r²SCAN+rVV10": 10.82, "PBEsol": 10.69, "RPBE": 11.51}, {"member": "50 eV", "note": "Its own record lists a doubt.", "r²SCAN": 21.65, "r²SCAN+rVV10": 21.55, "PBEsol": 21.31, "RPBE": 22.34}], "agreement": {"margin": 0.2, "all methods": {"on_each_member's_sign": {"agree": 2, "disagree": 0}, "on_each_pair's_order": {"agree": 1, "disagree": 0}}, "r²SCAN+rVV10 against r²SCAN": {"on_each_member's_sign": {"agree": 2, "disagree": 0}, "on_each_pair's_order": {"agree": 1, "disagree": 0}, "mean_difference": -0.1, "mean_absolute_difference_as_percent_of_the_mean_size": 0.6, "mean_absolute_difference_in_changes_between_members_as_percent_of_their_mean_size": 0.0}, "PBEsol against r²SCAN": {"on_each_member's_sign": {"agree": 2, "disagree": 0}, "on_each_pair's_order": {"agree": 1, "disagree": 0}, "mean_difference": -0.285, "mean_absolute_difference_as_percent_of_the_mean_size": 1.8, "mean_absolute_difference_in_changes_between_members_as_percent_of_their_mean_size": 1.0}, "RPBE against r²SCAN": {"on_each_member's_sign": {"agree": 2, "disagree": 0}, "on_each_pair's_order": {"agree": 1, "disagree": 0}, "mean_difference": 0.64, "mean_absolute_difference_as_percent_of_the_mean_size": 3.9, "mean_absolute_difference_in_changes_between_members_as_percent_of_their_mean_size": 0.9}}}]}